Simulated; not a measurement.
{"what": "One Ar atom of 25 eV hits a rearranged form of amorphous SiO₂ with F, along the normal, as an ion from a plasma would", "aimed_at": "a point 0.1 Å from the highest Si atom", "series": "Other records change one of the energy, the projectile, the angle, the aim and the surface.", "method": "Born–Oppenheimer dynamics on r²SCAN forces from plane-wave PAW DFT in VASP, at a cutoff of 400 eV, with the PAW files O_GW_new, Si_GW, H_GW, F_GW_new and Ar_GW, the Γ point, Gaussian smearing of 0.08 eV and no dipole correction. Our script moved the atoms by velocity Verlet, with a varying time step. The slab was relaxed in r²SCAN, to forces of 0.12 eV/Å, and starts at rest, with no thermal or zero-point motion. The Ar arrives as a neutral atom with 25 eV far from the surface, and stands for an ion that has been neutralised on its way in. The atoms at the slab's back are on weak springs, with friction and a mass of at least 16 daltons, so that they take up the shock as a deep solid would. Atoms over 6.8 Å to the side of the first contact have a weaker friction, which takes up what would have spread sideways, unless the projectile has touched them or they're off their sites. Spin-polarised states are tried as atoms come loose. They're also tried every 70 steps while a bond is broken. From 140 fs on, up to 32 more trials come every four steps while a recoil of B, C, N, O, S, Se, Mo or W that has been torn from its bonds has no moment, or has come back with a high spin (when a lower one is tried), and up to 20 of them every ten steps while a bond is broken and there's no spin. A torn recoil counts as loose. If a trial's state is lower, and the atom or group that gains the moment is loose, that gets the difference back as motion, having been pulled back by too high a state. Otherwise the difference is lost. Whatever comes clear of the slab is taken out of the cell, and its energy is corrected for the rest of its way by calculating it and the slab apart. The run ends 60 fs after the last atom had 1 eV or was on its way out, or at a limit of time or steps. It goes on for up to 510 fs after the hardest collision while a halogen, or a projectile heavier than He, is driven in and most of the energy is potential, since it may then rebound. If a bond has changed, an atom other than H is over 2 Å from its place, or the slab has gained or lost an atom, it's then relaxed with its back held, which is a sudden quench.", "surface": "The slab was cut from a glass that the learned potential PET-MAD-S 1.6 quenched from the melt, and that r²SCAN+rVV10 relaxed to zero stress. Its lower part is held, and the cut bonds there are capped with H or OH. That potential chose which silanols to condense, and annealed the top, and r²SCAN+rVV10 then chose among several forms. F took the place of every silanol's OH, and one Si bears two. This is one patch of 1.5 nm² of one glass, whose sites differ from each other and from other patches'. It has strained small rings, and hollows about 5 Å deep. Its highest filled level lies at its back. All that, and any count in its name, describes the surface as it was first made. A further search with nothing added, on learned potentials and then in DFT, found a rearranged form, which is the start here. Its energy against the first, in eV a cell, is -1.61 in r²SCAN+rVV10, -1.81 in RPBE and -1.60 in rev-vdW-DF2. Back bonds broken: 3 Si–O. New ones: 3 Si–O. A real surface needn't have this form. For this impact it was repeated sideways, to 2 times the area. The cell is Si₅₈O₁₀₈F₁₂H₁₂, over 290 Å², and 10.7 Å thick. Here only 38 atoms count as its back, and the rest are free.", "known_errors": "This is one trajectory, and no yield or mean. The first collision changes smoothly with the aim and the energy, but what leaves and what damage stays can change wholly with a shift of a few tenths of an Å, as a real surface's vibrations would bring. The surface is undamaged, where one under a plasma is soon disordered. The electrons stay in their ground state, so an ion's neutralisation energy and any heating of the electrons are left out. Along the part of its path that lies no more than 1 Å outside the slab, Lindhard and Scharff's formula puts the projectile's loss to them at 0.4 eV (2% of its energy), which is only a rough guide for so slow an atom, and ignores the slab's gap, which should lessen it. The usual cells' sizes and frictions were tested with the learned potential NEP89 and a ZBL repulsion, on 780 impacts of Ar at 25 to 75 eV on 13 surfaces, against cells of about 800 to 1,500 atoms, which for the amorphous ones were wider but no deeper. The projectile's fate was the same in 97%, and the energy that it kept differed by a mean 0.4% of the impact's. Where either cell lost an atom off its top, both lost as many in about 70%. The counts of broken bonds differed by 28% of their mean. This sort of impact hasn't been checked against measurements.", "depths": "Depths count down from the host's top, which is the highest atom of its own elements in the slab at rest, outside any loose molecule, and are negative above that. Bonds are judged by distance.", "first_atoms_near_the_line_of_flight_in_r²SCAN": [{"atom": "F", "depth_Å": -0.84, "off_the_line_by_Å": 0.89, "bonded_to": "1 Si", "its_shortest_bond_Å": 1.57, "Bader_charge_e": -0.82}, {"atom": "Si", "depth_Å": 0.43, "off_the_line_by_Å": 0.1, "bonded_to": "3 O and 1 F", "its_shortest_bond_Å": 1.57, "Bader_charge_e": 3.24}, {"atom": "O", "depth_Å": 0.0, "off_the_line_by_Å": 1.64, "bonded_to": "2 Si", "its_shortest_bond_Å": 1.61, "Bader_charge_e": -1.61}, {"atom": "O", "depth_Å": 0.82, "off_the_line_by_Å": 1.48, "bonded_to": "2 Si", "its_shortest_bond_Å": 1.61, "Bader_charge_e": -1.61}], "outcome_in_r²SCAN": "The Ar is reflected, and keeps 2.89 eV (11.6% of its energy). Nothing else leaves within 208 fs. Once relaxed, atoms of the slab that have moved by over 1 Å: 1 Si and 1 F (the deepest began 0.4 Å beneath the host's top). The furthest move is 7.00 Å. Bonds between its remaining atoms that are broken: 1 Si–F. New ones: 1 Si–F and 1 Si–O (1.65 to 1.81 Å).", "the_trajectory_in_r²SCAN": {"fs": 208, "steps": 111, "the_projectile's_greatest_depth_Å": -0.96, "its_closest_approaches_Å": {"F": 1.67, "O": 1.95, "Si": 1.8}, "falls_to_a_lower_electronic_state": ["0.01 eV at 51 fs, of which 0.01 went back into motion"], "what_came_clear": [{"what": "Ar", "through": "the top", "clear_after_fs": 98, "kinetic_energy_far_away_eV": 2.89, "degrees_from_the_normal": 59, "turned_by_degrees": 121, "cost_of_the_rest_of_its_way_when_taken_out_eV": 0.03}], "greatest_kinetic_energy_of_one_of_the_slab's_atoms_eV": {"O": {"in_the_trajectory": 3.78, "from_a_head-on_collision_of_two_free_atoms": 20.42}, "Si": {"in_the_trajectory": 1.47, "from_a_head-on_collision_of_two_free_atoms": 24.24}, "F": {"in_the_trajectory": 10.95, "from_a_head-on_collision_of_two_free_atoms": 21.84}}, "where_the_energy_is_at_the_end_eV": {"the_motion_of_all_that_left": 2.89, "the_motion_of_all_that_stayed": 6.98, "potential_energy": 11.98, "taken_up_by_friction": 3.53, "lost_in_changes_of_electronic_state": 0.0, "lost_by_the_total's_error": -0.38}, "some_steps": {"columns": ["fs", "the projectile's depth, Å", "its kinetic energy, eV", "its nearest atom, Å", "the slab's kinetic energy, eV", "the potential energy, eV"], "rows": [[1.2, -3.96, 25.01, "F 3.25", 0.0, -0.01], [7.1, -3.31, 24.89, "F 2.63", 0.0, 0.11], [13.1, -2.67, 23.4, "F 2.04", 0.05, 1.54], [19.5, -2.03, 15.96, "F 1.67", 2.36, 6.72], [21.0, -1.91, 13.92, "F 1.67", 4.04, 7.09], [28.3, -1.42, 8.32, "Si 1.95", 11.34, 5.29], [42.8, -0.97, 1.88, "Si 1.96", 11.9, 11.21], [62.5, -1.14, 2.66, "O 2.69", 10.17, 12.18], [80.1, -1.48, 2.92, "O 3.32", 10.01, 12.14], [97.7, -1.83, 2.92, "O 3.84", 9.64, 12.52], [140.2, null, null, null, 6.65, 14.68], [181.2, null, null, null, 8.01, 11.99]]}}, "the_hardest_collision": {"about": "The step with the greatest force on the projectile, before anything had left. Its potential energy counts from the slab at rest and the projectile far away, and is a single point in each method on r²SCAN's structures.", "fs": 21.0, "depth_Å": -1.91, "nearest_atom": "F", "distance_Å": 1.67, "r²SCAN_force_eV_per_Å": 22.7, "the_projectile's_kinetic_energy_eV": 13.92, "potential_energy_eV": {"r²SCAN": 7.09, "r²SCAN+rVV10": 7.0, "PBEsol": 6.65, "RPBE": 7.38}, "the_methods'_spread": "0.73 eV, which is 3% of the impact's energy", "potential_energy_in_tests_eV": {"r²SCAN with a cutoff of 600 eV": 7.07}}, "afterwards": {"about": "The slab was relaxed in r²SCAN to forces of 0.05 eV/Å, which can leave a few tenths of an eV of strain. The lasting energy is that of this slab, and of each atom or group that was taken out, relaxed and at rest, over the untouched slab's and the free projectile's. The other methods' are single points on r²SCAN's structures.", "lasting_energy_eV (negative is downhill)": {"r²SCAN": 3.4, "r²SCAN+rVV10": 3.35, "PBEsol": 3.05, "RPBE": 3.19}, "methods_on_its_sign": "they agree", "starting_places_with_no_like_atom_within_1_Å": "1 Si and 1 F", "the_furthest_moves_of_over_1_Å": ["F from 0.50 -0.74 0.84 to 4.84 -3.01 -4.16", "Si from -0.09 -0.03 -0.43 to -0.71 0.87 -1.21"]}, "starting_structure": {"about": "36 atoms at and beneath the first contact, relaxed in r²SCAN. All places are in Cartesian Å, with x and y from the aim, and z from the host's top. The line of flight crosses x = y = 0 at z = -0.43.", "cell": [[11.864, 12.041, 0.0], [-12.232, 12.041, 0.0], [0.0, 0.0, 24.7]], "r²SCAN_gap_on_these_k-points_eV": 6.52, "atoms": ["F 0.50 -0.74 0.84", "F -3.69 2.02 0.21", "O -1.56 0.50 0.00", "Si -0.09 -0.03 -0.43", "F 3.45 0.91 -0.51", "Si -2.84 1.12 -0.76", "O 0.88 1.19 -0.82", "O 2.52 3.25 -1.22", "O -3.81 -0.07 -1.27", "Si 2.33 1.65 -1.35", "F -3.66 -2.64 -1.39", "O -0.21 -1.11 -1.64", "O -2.27 1.99 -1.99", "O -3.66 4.17 -2.00", "Si -3.74 -1.34 -2.26", "Si 2.75 4.45 -2.29", "O 1.31 5.00 -2.78", "Si -2.58 3.32 -2.86", "O 2.48 1.29 -2.91", "Si -0.78 -1.40 -3.13", "O -1.18 4.07 -3.13", "O -5.10 -1.45 -3.13", "O -2.39 -1.25 -3.16", "O 4.81 0.17 -3.39", "O -0.34 -2.90 -3.55", "O 3.59 3.91 -3.60", "Si 0.00 5.01 -3.73", "Si 3.38 0.58 -4.04", "O -0.12 -0.36 -4.19", "O -3.24 2.88 -4.27", "O -4.75 0.74 -4.32", "Si -0.84 -4.14 -4.48", "O 2.50 -0.69 -4.56", "Si 1.06 -0.43 -5.29", "O 1.18 0.94 -6.14", "O 0.75 -1.59 -6.35"]}, "run_times": ["r²SCAN relaxation in VASP, 2 runs (190 atoms): 3,731 to 4,796 s each on 32 vCPUs (AMD EPYC, Intel Xeon).", "single points of a free atom or molecule in VASP, in several spin states (r²SCAN), 2 runs (1 atoms): 32 to 34 s each on 16 vCPUs (AMD EPYC, Intel Xeon).", "a leg of a r²SCAN trajectory in VASP, 8 runs (191 atoms): 6,613 to 19,067 s each on 32 vCPUs (AMD EPYC, Intel Xeon).", "r²SCAN relaxation in VASP, after an impact (190 atoms): 5,721 s on 32 vCPUs (Intel Xeon).", "single points in VASP (r²SCAN, r²SCAN+rVV10, PBEsol, RPBE), 3 runs (190 to 191 atoms): 704 to 1,447 s each on 32 vCPUs (AMD EPYC, Intel Xeon).", "single points of a free atom or molecule in VASP, in several spin states (r²SCAN, r²SCAN+rVV10, PBEsol, RPBE) (1 atoms): 54 s on 16 vCPUs (AMD EPYC).", "r²SCAN single point in VASP, with Bader's charges by critic2 (190 atoms): 680 s on 32 vCPUs (AMD EPYC).", "single point in VASP (r²SCAN), 2 runs (190 to 191 atoms): 687 to 954 s each on 32 vCPUs (AMD EPYC, Intel Xeon)."]}